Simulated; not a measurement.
{"formula": "Y6Ir2Ge", "space_group": "Immm", "property": "orbital make-up of the electronic states", "method": {"name": "r²SCAN, with Löwdin's projections of the states", "program": "our DFT code", "known_error": "In our tests on 61 crystals, our DFT code and VASP agreed within 0.05 eV on a centre and 1 point on a share nine times in ten, but another choice of orbitals often changes a share by 10 to 60% of itself, and typically moves a centre by 0.1 eV, or by 0.3 for an early metal's d and 0.7 for a metal's p."}, "notes": ["Our DFT code projects the states on free atoms' orbitals, made orthogonal by Löwdin's method, and our own script averages over energy, so counts and shares are approximate.", "A shell's centre is the mean energy of the middle 80% of its filled states, over all its element's atoms, and its marks are the means around their 10% and 90% points. Its count includes its share of the bonds, so a formally empty shell has one too.", "Energies are from the Fermi level, and states are counted down to −12 eV, or −17 for Y 4d, Ge 4s and Ge 4p. A shell may have gaps between its marks, so its centre is a mean and needn't be a level. Weight in a distant band can pull a mark far out, and the centre too.", "Densities of states are of both spins, and are converged to about 5%, except beside narrow peaks and in dips. Those at the Fermi level are averaged over about 0.1 eV, so beside a steep edge they take in its tail.", "The rest of the states lies in shells that aren't named, such as most elements' outer s, or in no orbital, as between the atoms. Most metals' empty p shells aren't projected on, so their neighbours' counts and shares take in part of that weight.", "The d shell of Y is wide enough to take in part of the neighbours' states, so its weight in the filled states and at the Fermi level can be too high.", "These states are calculated without spin–orbit coupling, which would split Ir 5d."], "structure": {"cell": {"a": 9.424, "b": 9.605, "c": 10.165}, "sites": [["Y", "8l", 0, 0.3017, 0.2391], ["Y", "8m", 0.1894, 0, 0.1686], ["Y", "8n", 0.2769, 0.3226, 0], ["Ir", "4g", 0, 0.1661, 0], ["Ir", "4i", 0, 0, 0.3725], ["Ge", "2b", 0, 0.5, 0.5], ["Ge", "2d", 0.5, 0, 0.5]], "relaxed_in": "r²SCAN", "starting_structure": "a guess, made by putting other elements into a known structure and scaling its cell"}, "values": {"filled_shells": {"Y 4d": {"electrons_per_atom": 2.0, "centre_eV": -1.97, "lower_mark_eV": -4.1, "upper_mark_eV": -0.3}, "Ir 5d": {"electrons_per_atom": 8.1, "centre_eV": -2.92, "lower_mark_eV": -3.9, "upper_mark_eV": -1.6}, "Ge 4s": {"electrons_per_atom": 1.5, "centre_eV": -8.55, "lower_mark_eV": -8.9, "upper_mark_eV": -6.2}, "Ge 4p": {"electrons_per_atom": 3.2, "centre_eV": -2.38, "lower_mark_eV": -3.9, "upper_mark_eV": -1.1}}, "states_at_the_fermi_level_per_eV_per_atom": 0.52, "mean_states_per_eV_per_atom_in_ranges_from_the_fermi_level": {"−1.5 to 0 eV": 0.64, "−0.3 to 0 eV": 0.58, "0 to 0.3 eV": 0.7, "0 to 1.5 eV": 1.07}, "shares_at_the_fermi_level_percent": {"Y 4d": 71, "Ir 5d": 7, "Ge 4p": 2, "Ge 4s": 1, "the rest": 19}, "states_at_the_fermi_level_per_eV_per_atom_of_its_element": {"Y 4d": 0.55, "Ir 5d": 0.16, "Ge 4s": 0.03, "Ge 4p": 0.1}}, "ground_state": {"method": "r²SCAN", "program": "our DFT code", "energy_above_hull_meV_per_atom": 95, "magnetic_order": "none"}, "notes_on_the_results": {"notes": ["Within 1.5 eV of the Fermi level the density of states, per eV and atom and averaged over about 0.1 eV, is highest (1.65) at +1.10 eV. Within 1.5 eV of the Fermi level it is lowest (0.50) at −0.05 eV."]}, "run_times": {"this_property": ["Our DFT code, r²SCAN single point with density of states (18 atoms, 6×6×6 k-mesh, 10×10×10 k-mesh for the density of states): 54 s on 16 vCPUs (AMD EPYC)."]}}